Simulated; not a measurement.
{"series": "Br in conducting carbides, between the sites", "what_changes": "the host", "about": "These values are gathered from the members' own records, and the series may have further members that aren't given here. A pair of members is compared in the methods that have both. The methods disagree on it if two put it in opposite orders, each by more than any stated margin, and it's otherwise too close to tell if one is within that margin. Signs are counted likewise. A percentage is null where the mean size is within the margin. Agreement between methods doesn't show that they're right.", "quantities": [{"quantity": "the static solution energy from the guest's element, in eV", "methods_and_checks": ["The guest's element is taken as Br₂ gas, which is not its standard state. Calculated in VASP, in an ideal crystal, at r²SCAN's structures, which began from learned potentials' searches. The other methods are single points. We found no sound measurement for this sort of guest and host, so these values are unchecked."], "members": [{"member": "TiC", "note": "In its lowest form the guest has taken a host atom's site, and pushed that atom out. In the lowest interstitial at least one of the host's atoms has left its own site, which may take a high barrier. The values assume that such an atom stays near, though it may go off altogether and leave the guest with a vacancy. Its own record lists a doubt.", "r²SCAN": 5.88, "r²SCAN+rVV10": 5.79, "PBEsol": 5.36, "RPBE": 5.95}, {"member": "Mo₂C", "note": "This crystal has empty places, and in the lowest interstitial at least one of its atoms has left its own site, which may take a high barrier. The values assume that such an atom stays near, though it may go off altogether and leave the guest with a vacancy. By the quicker settings, the guest in the undisturbed crystal lies about 0.7 eV higher, and would have a higher solution energy, a stronger binding to vacancies and perhaps a lower barrier, by up to that much. Its own record lists a doubt.", "r²SCAN": 6.74, "r²SCAN+rVV10": 6.58, "PBEsol": 6.48, "RPBE": 7.07}, {"member": "TaC", "note": "In its lowest form the guest has taken a host atom's site, and pushed that atom out. Its own record lists a doubt.", "r²SCAN": 10.45, "r²SCAN+rVV10": 10.33, "PBEsol": 10.35, "RPBE": 10.65}, {"member": "WC", "note": "In its lowest form the guest has taken a host atom's site, and pushed that atom out. Its own record lists a doubt.", "r²SCAN": 10.84, "r²SCAN+rVV10": 10.68, "PBEsol": 10.3, "RPBE": 10.89}], "agreement": {"margin": 0.03, "all methods": {"on_each_member's_sign": {"agree": 4, "disagree": 0}, "on_each_pair's_order": {"agree": 5, "disagree": 1}}, "r²SCAN+rVV10 against r²SCAN": {"on_each_member's_sign": {"agree": 4, "disagree": 0}, "on_each_pair's_order": {"agree": 6, "disagree": 0}, "mean_difference": -0.132, "mean_absolute_difference_as_percent_of_the_mean_size": 1.6, "mean_absolute_difference_in_changes_between_members_as_percent_of_their_mean_size": 1.3}, "PBEsol against r²SCAN": {"on_each_member's_sign": {"agree": 4, "disagree": 0}, "on_each_pair's_order": {"agree": 5, "disagree": 1}, "mean_difference": -0.355, "mean_absolute_difference_as_percent_of_the_mean_size": 4.2, "mean_absolute_difference_in_changes_between_members_as_percent_of_their_mean_size": 8.5}, "RPBE against r²SCAN": {"on_each_member's_sign": {"agree": 4, "disagree": 0}, "on_each_pair's_order": {"agree": 6, "disagree": 0}, "mean_difference": 0.163, "mean_absolute_difference_as_percent_of_the_mean_size": 1.9, "mean_absolute_difference_in_changes_between_members_as_percent_of_their_mean_size": 5.2}}}, {"quantity": "the static migration barrier in the easiest direction, in eV", "methods_and_checks": ["Calculated in VASP, in an ideal crystal, at r²SCAN's structures, which began from learned potentials' searches. The other methods are single points. We found no sound measurement for this sort of guest and host, so these values are unchecked."], "members": [{"member": "TiC", "note": "In its lowest form the guest has taken a host atom's site, and pushed that atom out. In the lowest interstitial at least one of the host's atoms has left its own site, which may take a high barrier. The values assume that such an atom stays near, though it may go off altogether and leave the guest with a vacancy. With vacancies in equilibrium, r²SCAN has at most about 10^-23 of the guests as interstitials at 400 °C. Its own record lists a doubt.", "r²SCAN": 6.12, "r²SCAN+rVV10": 6.3, "PBEsol": 5.57, "RPBE": 5.23}, {"member": "Mo₂C", "note": "This crystal has empty places, and in the lowest interstitial at least one of its atoms has left its own site, which may take a high barrier. The values assume that such an atom stays near, though it may go off altogether and leave the guest with a vacancy. By the quicker settings, the guest in the undisturbed crystal lies about 0.7 eV higher, and would have a higher solution energy, a stronger binding to vacancies and perhaps a lower barrier, by up to that much. With vacancies in equilibrium, r²SCAN has at most about 10^-19 of the guests as interstitials at 400 °C. Its own record lists a doubt.", "r²SCAN": 0.75, "r²SCAN+rVV10": 0.76, "PBEsol": 0.8, "RPBE": 0.75}, {"member": "TaC", "note": "In its lowest form the guest has taken a host atom's site, and pushed that atom out. With vacancies in equilibrium, r²SCAN has at most about 10^-37 of the guests as interstitials at 400 °C. Its own record lists a doubt.", "r²SCAN": 4.6, "r²SCAN+rVV10": 4.62, "PBEsol": 4.37, "RPBE": 4.25}, {"member": "WC", "note": "In its lowest form the guest has taken a host atom's site, and pushed that atom out. With vacancies in equilibrium, r²SCAN has at most about 10^-37 of the guests as interstitials at 400 °C. Its own record lists a doubt.", "r²SCAN": 6.42, "r²SCAN+rVV10": 6.43, "PBEsol": 5.97, "RPBE": 5.94}], "agreement": {"margin": 0.03, "all methods": {"on_each_member's_sign": {"agree": 4, "disagree": 0}, "on_each_pair's_order": {"agree": 6, "disagree": 0}}, "r²SCAN+rVV10 against r²SCAN": {"on_each_member's_sign": {"agree": 4, "disagree": 0}, "on_each_pair's_order": {"agree": 6, "disagree": 0}, "mean_difference": 0.055, "mean_absolute_difference_as_percent_of_the_mean_size": 1.2, "mean_absolute_difference_in_changes_between_members_as_percent_of_their_mean_size": 2.8}, "PBEsol against r²SCAN": {"on_each_member's_sign": {"agree": 4, "disagree": 0}, "on_each_pair's_order": {"agree": 6, "disagree": 0}, "mean_difference": -0.295, "mean_absolute_difference_as_percent_of_the_mean_size": 7.2, "mean_absolute_difference_in_changes_between_members_as_percent_of_their_mean_size": 10.9}, "RPBE against r²SCAN": {"on_each_member's_sign": {"agree": 4, "disagree": 0}, "on_each_pair's_order": {"agree": 6, "disagree": 0}, "mean_difference": -0.43, "mean_absolute_difference_as_percent_of_the_mean_size": 9.6, "mean_absolute_difference_in_changes_between_members_as_percent_of_their_mean_size": 15.1}}}, {"quantity": "log₁₀ of a lone interstitial's diffusivity in m²/s, in the fastest direction at 400 °C, by transition-state theory with the guest's own vibrations", "methods_and_checks": ["Calculated in VASP, in an ideal crystal, at r²SCAN's structures, which began from learned potentials' searches. The other methods are single points. We found no sound measurement for this sort of guest and host, so these values are unchecked."], "members": [{"member": "TiC", "note": "In its lowest form the guest has taken a host atom's site, and pushed that atom out. In the lowest interstitial at least one of the host's atoms has left its own site, which may take a high barrier. The values assume that such an atom stays near, though it may go off altogether and leave the guest with a vacancy. With vacancies in equilibrium, r²SCAN has at most about 10^-23 of the guests as interstitials at 400 °C. Its own record lists a doubt.", "r²SCAN+rVV10": -53.7, "PBEsol": -48.5, "RPBE": -45.7}, {"member": "Mo₂C", "note": "This crystal has empty places, and in the lowest interstitial at least one of its atoms has left its own site, which may take a high barrier. The values assume that such an atom stays near, though it may go off altogether and leave the guest with a vacancy. By the quicker settings, the guest in the undisturbed crystal lies about 0.7 eV higher, and would have a higher solution energy, a stronger binding to vacancies and perhaps a lower barrier, by up to that much. With vacancies in equilibrium, r²SCAN has at most about 10^-19 of the guests as interstitials at 400 °C. Its own record lists a doubt.", "r²SCAN": -12.6, "r²SCAN+rVV10": -12.6, "PBEsol": -12.9, "RPBE": -12.6}, {"member": "TaC", "note": "In its lowest form the guest has taken a host atom's site, and pushed that atom out. With vacancies in equilibrium, r²SCAN has at most about 10^-37 of the guests as interstitials at 400 °C. Its own record lists a doubt.", "r²SCAN": -42.0, "r²SCAN+rVV10": -42.0, "PBEsol": -40.2, "RPBE": -39.3}, {"member": "WC", "note": "In its lowest form the guest has taken a host atom's site, and pushed that atom out. With vacancies in equilibrium, r²SCAN has at most about 10^-37 of the guests as interstitials at 400 °C. Its own record lists a doubt.", "r²SCAN": -55.0, "r²SCAN+rVV10": -55.1, "PBEsol": -51.6, "RPBE": -51.4}]}]}